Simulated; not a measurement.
{"material": "Pbam Y₄C₅(010) on I4₁/a BaMoO₄(101)", "family": "metals on semiconductors and insulators", "design": {"substrate": "BaMoO4", "film": "Y4C5", "fit": 1}, "method": "One abrupt interface between two stoichiometric slabs in vacuum, at 0 K, with the film strained to the substrate. Indices are on the axes of each space group's standard setting. Each crystal was relaxed beforehand in r²SCAN+rVV10 in VASP. The learned potential PET-MAD ranked its faces and endings, and with D3 chose the arrangement, and but for magnetic metals and some other magnets set the film's thinning and inner displacements and each slab's far face, which DFT holds as they are. r²SCAN+rVV10 in our DFT code (PAW, 480 eV, dipole correction) relaxed up to 6 Å on each side of the interface, and the same atoms of each slab alone, for up to three pairs of endings. The values are those of the pair with the highest work of separation less the cost of its two cuts, which is the potential's less what the bare slabs gain in DFT. Band edges are those of the unstrained bulk crystals in HSE06, plus any spin–orbit shift from r²SCAN in VASP, lined up by the atoms' potentials in each slab's middle, and followed to the interface along any field there.", "check_against_measurements": {"summary": "The barriers were compared with published measurements on 249 pairs, whatever face was measured and with a pair's two barriers related by its measured gap, and were 0.45 eV off for electrons and 0.53 for holes (root mean square), with the largest misses on wide gaps. Their differences between two substrates under one metal beat predicting none, though for electrons only narrowly without the gaps of over 5 eV, but those between two metals on one substrate didn't: they were 0.44 eV off against 0.38, though 70% of those measured at 0.2 eV or more had the right sign. The works were compared with those of 62 pairs, mostly from liquid drops on ceramics or glass and then raised by 28% (the median by which the solid metals' calculated surface energies exceed their liquids' measured surface tensions), and were 0.76 J/m² too high on average, most of all on nitrides, SiC and diamond, and their differences were worse than predicting none (1.04 against 0.54 J/m²). The dipole is unchecked. Where two metals' barriers were calculated to differ by 0.65 eV or more, the measured difference was typically a third of that, so a ranking of metals is the calculation's, and may not hold in real contacts. The 25 electron barriers that were calculated at 0.6 eV or less, with 1.5 eV or more for holes, were 0.5 eV too low on average. About a fifth of the library was added after this comparison: most of its magnets, ordered alloys and semimetals, every crystal of over 24 atoms, and those with Pr, Nd or a noble gas. Eleven electron barriers with those metals, seven of them Cr's, were then 0.77 eV off, or 0.43 without Cr on BN, which was 2.2 eV too low. Three more were stopped unfinished.", "properties": {"electron barrier": {"bar": "missed, with an error in a change of substrate of 0.63 eV, against a bar of 0.40 and 1.31 for predicting no change", "least_change_taken_as_resolved": "0.65 eV"}, "hole barrier": {"bar": "missed, with an error in a change of substrate of 0.80 eV, against a bar of 0.40 and 1.71 for predicting no change", "least_change_taken_as_resolved": "0.8 eV"}}, "failed": {"a barrier's change between two metals on one substrate": "an error of 0.44 eV, against a bar of 0.40 and 0.38 for predicting no change", "work of separation": "an error in a change of 1.04 J/m², against a bar of 0.45 and 0.54 for predicting no change"}}, "known_limit": "Against measurements of liquid metals on crystals with a gap, this method's works of separation did worse than predicting no change. They are those of ideal, clean faces, and can be many times the measured ones, above all on diamond, SiC and nitrides. Our DFT code often warns that a k-mesh, which is shifted off Γ, lacks the crystal's symmetry. For 107 bulk crystals with that warning, the HSE06 gaps were within 0.1 eV of VASP's. Its effect on the slabs is untested.", "warnings": ["Nothing tests whether the two crystals would react, or whether this interface could be grown. Other faces, endings or oxygen contents can give very different values."], "caution": "Some of these results are doubtful; see the notes after them.", "substrate": {"formula": "BaMoO4", "space_group": "I4_1/a", "lattice_lengths_A": [5.588, 5.588, 12.626], "face": "(101)", "cells_in_the_ending": 1, "outer_planes_before_relaxing": "BaO, O at 0.5 Å, O at 1.0 Å, MoO at 1.4 Å", "hse06_gap_eV": 5.52, "r2scan_rvv10_gap_without_spin_orbit_coupling_eV": 4.45, "spin_orbit_coupling_included": true, "bare_ionisation_energy_eV": 6.6, "bare_electron_affinity_eV": 1.08}, "film": {"formula": "Y4C5", "space_group": "Pbam", "lattice_lengths_A": [6.567, 11.939, 3.661], "face": "(010)", "cells_in_the_ending": 1, "outer_planes_before_relaxing": "C, Y at 0.5 Å, C at 0.9 Å, C at 1.3 Å", "note": "The lattice lengths are the unstrained crystal's, and the bare levels the strained film's.", "bare_work_function_eV": 2.87}, "fit": "5 cells of Y₄C₅(010) on 3 of BaMoO₄(101), with [10-1] along [11-1], in 115.7 Å² and 234 atoms; the film is strained by −0.7% and −3.0% in the plane and +0.9% along its normal", "values": {"electron_barrier_eV": 0.35, "hole_barrier_eV": 5.17, "work_of_separation_J_per_m2": 0.93, "shortest_distance_across_A": 2.3, "interface_dipole_eV": 1.44}, "standard_errors": {"electron_barrier_eV": 0.2, "hole_barrier_eV": 0.2, "interface_dipole_eV": 0.2}, "definitions": {"electron_barrier_eV": "The substrate's conduction edge less the Fermi level.", "hole_barrier_eV": "The Fermi level less the substrate's valence edge.", "work_of_separation_J_per_m2": "The energy to part the interface into two relaxed slabs, with the film still strained.", "shortest_distance_across_A": "The shortest distance between an atom of the substrate and one of the film.", "interface_dipole_eV": "How far joining raises the film's levels against the substrate's, from where a common vacuum level puts them.", "standard_errors": "Rough allowances for tied endings, a field in a slab, charge in r²SCAN's bands or a semimetal's gap on the k-mesh. They aren't statistical, and leave out the method's own error."}, "search": ["the learned potential PET-MAD, with D3's dispersion, relaxed 32 placings of 2 pairs of endings, and has a work of separation of 1.18 J/m² for this one", "BaMoO₄ ends, before relaxing and in one cell of its face, in BaO, O at 0.5 Å, O at 1.0 Å, MoO at 1.4 Å", "Y₄C₅ ends, before relaxing and in one cell of its face, in C, Y at 0.5 Å, C at 0.9 Å, C at 1.3 Å"], "other_endings": ["in the same DFT with Y₄C₅ ending in Y, C at 0.5 Å, Y at 1.0 Å, C at 2.4 Å, which ranks 0.14 J/m² behind: electron barrier 0.64 eV, hole barrier 4.88 eV, dipole +1.45 eV and work of separation 0.81 J/m² (its joined cell's furthest atom, of Ba, moved 1.57 Å; less sure, for a rearranged joined cell)"], "bonding": "shortest distance across 2.30 Å (Y–O, the film's atom first); contacts within 1.17 times their covalent radii and 0.7 Å of both atoms' shortest: Y–O 6.0 per nm² at 2.30–2.43 Å, C–Ba 3.5 per nm² at 2.71–3.17 Å, Y–Ba 0.9 per nm² at 3.63 Å", "structure": {"cell_A": [[-2.794, 6.904, 0.0], [-13.971, -6.904, 0.0], [0.0, 0.0, 44.8]], "symbols": "Ba O O O Mo O O Mo O O O Ba Ba O O O Mo O O Mo O O O Ba Ba O O O Mo O O Mo O O O Ba Ba O O O Mo O O Mo O O O Ba Ba O O O Mo O O Mo O O O Ba Ba O O O Mo O O Mo O O O Ba Ba O O O Mo O O Mo O O O Ba Ba O O O Mo O O Mo O O O Ba Ba O O O Mo O O Mo O O O Ba Ba O O O Mo O O Mo O O O Ba Ba O O O Mo O O Mo O O O Ba Ba O O O Mo O O Mo O O O Ba Y C Y C Y C C Y C Y C Y C Y C C Y C Y C Y C Y C C Y C Y C Y C Y C C Y C Y C Y C Y C C Y C Y C Y C Y C C Y C Y C Y C Y C C Y C Y C Y C Y C C Y C Y C Y C Y C C Y C Y C Y C Y C C Y C", "substrate_atoms": 144, "positions_from_the_learned_potential_A": [[-8.3, 1.94, 6.75], [-1.05, -0.13, 6.63], [-4.99, -2.45, 6.93], [-4.97, 3.23, 7.5], [-5.53, -0.97, 7.7], [-9.71, 0.1, 7.97], [-6.93, 1.82, 8.95], [-5.59, 2.98, 9.12], [-3.49, 5.57, 9.28], [-6.25, 4.43, 9.9], [-9.85, 2.36, 10.13], [-8.38, 0.08, 10.39], [-8.38, 4.14, 11.67], [-6.89, 1.88, 11.91], [-4.9, -0.18, 12.16], [-4.9, 5.65, 12.63], [-5.59, 1.25, 12.94], [-9.88, 2.44, 13.18], [-6.89, 4.08, 13.99], [-5.59, 5.27, 14.22], [-6.28, 0.87, 14.53], [-3.49, -0.2, 15.01], [-4.29, 4.64, 15.26], [-8.38, 2.38, 15.5], [-5.59, -0.51, 16.78], [-6.89, 4.14, 17.02], [-4.9, 2.08, 17.27], [-7.69, 1.01, 17.74], [-5.59, 3.51, 18.05], [-4.29, 4.7, 18.29], [-4.09, -0.56, 19.1], [-8.38, 0.62, 19.33], [-6.28, 3.13, 19.64], [-9.07, 2.06, 20.12], [-1.5, -0.0, 20.37], [-5.59, -2.26, 20.61], [-5.65, 1.75, 21.72], [-4.37, -0.74, 22.49], [-4.8, 4.32, 22.44], [-7.47, 3.22, 23.54], [-2.77, -1.15, 23.16], [-7.18, 0.07, 23.3], [-9.43, 1.5, 24.64], [-8.11, 2.58, 25.04], [-3.07, -1.32, 24.89], [-6.05, -2.95, 25.94], [-6.81, 1.74, 26.0], [-11.21, -0.12, 25.79], [-2.71, 1.94, 6.75], [-12.23, -0.13, 6.63], [-2.2, 4.45, 6.93], [-13.35, -3.67, 7.5], [-2.74, 5.93, 7.7], [-4.13, 0.1, 7.97], [-1.35, 1.82, 8.95], [-13.97, -3.92, 9.12], [-11.87, -1.33, 9.28], [-14.63, -2.47, 9.9], [-4.26, 2.36, 10.13], [-2.79, 0.08, 10.39], [-2.79, 4.14, 11.67], [-1.3, 1.88, 11.91], [-16.07, -0.18, 12.16], [-13.28, -1.26, 12.63], [-13.97, -5.65, 12.94], [-4.29, 2.44, 13.18], [-15.27, -2.82, 13.99], [-13.97, -1.64, 14.22], [-0.69, 0.87, 14.53], [-14.66, -0.2, 15.01], [-12.67, -2.26, 15.26], [-2.79, 2.38, 15.5], [-2.79, 6.4, 16.78], [-15.27, -2.77, 17.02], [-13.28, -4.83, 17.27], [-2.1, 1.01, 17.74], [-13.97, -3.39, 18.05], [-12.67, -2.2, 18.29], [-15.27, -0.56, 19.1], [-2.79, 0.62, 19.33], [-14.66, -3.77, 19.64], [-3.49, 2.06, 20.12], [-12.67, -0.0, 20.37], [-2.79, 4.64, 20.61], [-13.94, -5.09, 21.76], [-15.56, -0.58, 22.8], [-13.5, -2.47, 22.88], [-2.1, 3.14, 22.85], [-14.1, -1.03, 23.69], [-1.73, 0.27, 23.09], [-4.44, 1.84, 24.08], [-3.06, 2.92, 24.3], [-14.57, -1.04, 25.49], [-3.45, 4.45, 25.12], [-2.16, 2.24, 25.69], [-5.42, -0.44, 25.14], [-11.1, -4.97, 6.75], [-6.64, -0.13, 6.63], [-10.58, -2.45, 6.93], [-7.76, -3.67, 7.5], [-11.12, -0.97, 7.7], [-15.3, 0.1, 7.97], [-12.52, 1.82, 8.95], [-8.38, -3.92, 9.12], [-6.28, -1.33, 9.28], [-9.04, -2.47, 9.9], [-12.64, -4.54, 10.13], [-13.97, 0.08, 10.39], [-11.18, -2.77, 11.67], [-12.48, 1.88, 11.91], [-10.48, -0.18, 12.16], [-7.69, -1.26, 12.63], [-11.18, 1.25, 12.94], [-12.67, -4.47, 13.18], [-9.68, -2.82, 13.99], [-8.38, -1.64, 14.22], [-11.87, 0.87, 14.53], [-9.07, -0.2, 15.01], [-7.08, -2.26, 15.26], [-11.18, -4.52, 15.5], [-11.18, -0.51, 16.78], [-9.68, -2.77, 17.02], [-10.48, 2.08, 17.27], [-13.28, 1.01, 17.74], [-8.38, -3.39, 18.05], [-7.08, -2.2, 18.29], [-9.68, -0.56, 19.1], [-13.97, 0.62, 19.33], [-9.07, -3.77, 19.64], [-11.87, -4.85, 20.12], [-7.08, -0.0, 20.37], [-11.18, -2.26, 20.61], [-11.18, 1.71, 21.84], [-9.87, -0.67, 22.51], [-7.64, -2.57, 22.45], [-10.27, -3.62, 23.01], [-8.39, -1.22, 23.29], [-12.81, 0.18, 23.56], [-12.44, -5.06, 24.16], [-11.1, -3.99, 24.53], [-8.6, -1.58, 25.05], [-11.77, -2.5, 25.12], [-9.94, -4.66, 25.78], [-0.33, 0.36, 25.26], [-14.56, -3.21, 38.17], [-12.37, 1.86, 37.66], [-11.97, -5.38, 37.26], [-13.8, -3.84, 35.94], [-14.11, -1.3, 35.33], [-14.28, 1.14, 34.98], [-13.96, -3.72, 34.61], [-11.59, -3.37, 34.13], [-14.03, 0.95, 33.67], [-14.49, -3.31, 32.3], [-12.13, -2.96, 31.76], [-11.98, -5.36, 31.29], [-15.25, -2.66, 29.91], [-12.66, -2.53, 29.41], [-12.5, -5.02, 28.95], [-15.08, -2.84, 28.62], [-10.23, -4.59, 28.01], [-12.74, -5.05, 27.68], [-2.83, 0.93, 38.17], [-14.6, -0.9, 37.66], [-3.03, 5.67, 37.26], [-2.06, 0.3, 35.94], [-2.37, 2.85, 35.33], [-2.54, 5.28, 34.98], [-2.22, 0.42, 34.61], [-13.83, -6.13, 34.13], [-2.3, 5.09, 33.67], [-2.76, 0.84, 32.3], [-14.35, -5.7, 31.76], [-3.02, 5.71, 31.34], [-3.54, 1.46, 29.96], [-0.94, 1.63, 29.4], [-3.39, 6.1, 29.04], [-3.46, 1.53, 28.66], [-14.95, -0.55, 27.8], [-3.5, 6.2, 27.77], [-5.06, -1.83, 38.17], [-2.87, 3.24, 37.66], [-5.27, 2.91, 37.26], [-7.09, 4.44, 35.94], [-4.61, 0.09, 35.33], [-4.78, 2.52, 34.98], [-7.25, 4.56, 34.61], [-4.89, 4.91, 34.13], [-4.53, 2.33, 33.67], [-4.98, -1.85, 32.33], [-5.4, 5.34, 31.7], [-5.33, 2.99, 31.26], [-5.72, -1.04, 29.93], [-3.12, -1.07, 29.31], [-6.28, 3.46, 28.93], [-5.79, -1.22, 28.64], [-3.11, 3.71, 27.33], [-5.21, 3.64, 28.25], [-10.09, 2.31, 38.17], [-5.1, 0.48, 37.66], [-7.5, 0.14, 37.26], [-9.33, 1.68, 35.94], [-6.84, -2.68, 35.33], [-7.01, -0.24, 34.98], [-9.49, 1.8, 34.61], [-7.12, 2.15, 34.13], [-6.77, -0.43, 33.67], [-10.07, 2.21, 32.35], [-7.69, 2.62, 31.81], [-7.56, 0.24, 31.27], [-11.03, 2.81, 29.86], [-8.48, 3.25, 29.61], [-8.18, 1.01, 28.89], [-10.71, 2.71, 28.59], [-5.94, 1.25, 28.1], [-8.17, -0.03, 28.14], [-12.33, -0.45, 38.17], [-7.34, -2.28, 37.66], [-9.74, -2.62, 37.26], [-11.56, -1.08, 35.94], [-11.87, 1.47, 35.33], [-9.25, -3.0, 34.98], [-11.72, -0.96, 34.61], [-9.36, -0.61, 34.13], [-9.0, -3.19, 33.67], [-12.27, -0.56, 32.28], [-9.88, -0.19, 31.76], [-9.76, -2.61, 31.35], [-13.03, 0.07, 29.74], [-10.42, 0.21, 29.42], [-10.25, -2.25, 29.07], [-12.71, -0.08, 28.45], [-7.91, -2.16, 27.18], [-10.34, -2.04, 27.81]], "relaxed_positions_A": [[-8.3, 1.94, 6.75], [-1.05, -0.13, 6.63], [-4.99, -2.45, 6.93], [-4.97, 3.23, 7.5], [-5.53, -0.97, 7.7], [-9.71, 0.1, 7.97], [-6.93, 1.82, 8.95], [-5.59, 2.98, 9.12], [-3.49, 5.57, 9.28], [-6.25, 4.43, 9.9], [-9.85, 2.36, 10.13], [-8.38, 0.08, 10.39], [-8.38, 4.14, 11.67], [-6.89, 1.88, 11.91], [-4.9, -0.18, 12.16], [-4.9, 5.65, 12.63], [-5.59, 1.25, 12.94], [-9.88, 2.44, 13.18], [-6.89, 4.08, 13.99], [-5.59, 5.27, 14.22], [-6.28, 0.87, 14.53], [-3.49, -0.2, 15.01], [-4.29, 4.64, 15.26], [-8.38, 2.38, 15.5], [-5.59, -0.51, 16.78], [-6.89, 4.14, 17.02], [-4.9, 2.08, 17.27], [-7.69, 1.01, 17.74], [-5.59, 3.51, 18.05], [-4.29, 4.7, 18.29], [-4.09, -0.56, 19.1], [-8.38, 0.62, 19.33], [-6.28, 3.13, 19.64], [-9.07, 2.06, 20.12], [-1.5, -0.0, 20.37], [-5.59, -2.26, 20.61], [-5.67, 1.75, 21.79], [-4.36, -0.7, 22.37], [-4.83, 4.31, 22.32], [-7.51, 3.2, 23.31], [-2.78, -1.15, 23.08], [-7.19, 0.08, 23.25], [-9.53, 1.51, 24.41], [-8.16, 2.56, 24.83], [-3.1, -1.36, 24.78], [-6.1, -2.99, 25.76], [-6.9, 1.73, 25.82], [-11.18, -0.11, 25.73], [-2.71, 1.94, 6.75], [-12.23, -0.13, 6.63], [-2.2, 4.45, 6.93], [-13.35, -3.67, 7.5], [-2.74, 5.93, 7.7], [-4.13, 0.1, 7.97], [-1.35, 1.82, 8.95], [-13.97, -3.92, 9.12], [-11.87, -1.33, 9.28], [-14.63, -2.47, 9.9], [-4.26, 2.36, 10.13], [-2.79, 0.08, 10.39], [-2.79, 4.14, 11.67], [-1.3, 1.88, 11.91], [-16.07, -0.18, 12.16], [-13.28, -1.26, 12.63], [-13.97, -5.65, 12.94], [-4.29, 2.44, 13.18], [-15.27, -2.82, 13.99], [-13.97, -1.64, 14.22], [-0.69, 0.87, 14.53], [-14.66, -0.2, 15.01], [-12.67, -2.26, 15.26], [-2.79, 2.38, 15.5], [-2.79, 6.4, 16.78], [-15.27, -2.77, 17.02], [-13.28, -4.83, 17.27], [-2.1, 1.01, 17.74], [-13.97, -3.39, 18.05], [-12.67, -2.2, 18.29], [-15.27, -0.56, 19.1], [-2.79, 0.62, 19.33], [-14.66, -3.77, 19.64], [-3.49, 2.06, 20.12], [-12.67, -0.0, 20.37], [-2.79, 4.64, 20.61], [-13.92, -5.06, 21.83], [-15.48, -0.56, 22.58], [-13.39, -2.45, 22.69], [-2.05, 3.22, 22.81], [-14.07, -1.05, 23.54], [-1.71, 0.25, 23.04], [-4.39, 1.78, 24.07], [-3.03, 2.91, 24.26], [-14.61, -1.14, 25.29], [-3.5, 4.43, 25.09], [-2.09, 2.24, 25.64], [-5.44, -0.47, 25.11], [-11.1, -4.97, 6.75], [-6.64, -0.13, 6.63], [-10.58, -2.45, 6.93], [-7.76, -3.67, 7.5], [-11.12, -0.97, 7.7], [-15.3, 0.1, 7.97], [-12.52, 1.82, 8.95], [-8.38, -3.92, 9.12], [-6.28, -1.33, 9.28], [-9.04, -2.47, 9.9], [-12.64, -4.54, 10.13], [-13.97, 0.08, 10.39], [-11.18, -2.77, 11.67], [-12.48, 1.88, 11.91], [-10.48, -0.18, 12.16], [-7.69, -1.26, 12.63], [-11.18, 1.25, 12.94], [-12.67, -4.47, 13.18], [-9.68, -2.82, 13.99], [-8.38, -1.64, 14.22], [-11.87, 0.87, 14.53], [-9.07, -0.2, 15.01], [-7.08, -2.26, 15.26], [-11.18, -4.52, 15.5], [-11.18, -0.51, 16.78], [-9.68, -2.77, 17.02], [-10.48, 2.08, 17.27], [-13.28, 1.01, 17.74], [-8.38, -3.39, 18.05], [-7.08, -2.2, 18.29], [-9.68, -0.56, 19.1], [-13.97, 0.62, 19.33], [-9.07, -3.77, 19.64], [-11.87, -4.85, 20.12], [-7.08, -0.0, 20.37], [-11.18, -2.26, 20.61], [-11.14, 1.74, 21.97], [-9.89, -0.65, 22.36], [-7.65, -2.55, 22.34], [-10.31, -3.6, 22.95], [-8.42, -1.2, 23.21], [-12.8, 0.19, 23.51], [-12.5, -5.06, 24.13], [-11.15, -3.97, 24.49], [-8.65, -1.58, 24.96], [-11.84, -2.5, 25.13], [-10.0, -4.64, 25.71], [-0.37, 0.31, 25.23], [-14.63, -3.21, 38.06], [-12.44, 1.87, 37.55], [-12.04, -5.38, 37.16], [-13.87, -3.84, 35.83], [-14.18, -1.29, 35.22], [-14.35, 1.14, 34.87], [-14.03, -3.72, 34.51], [-11.66, -3.37, 34.03], [-14.1, 0.95, 33.57], [-14.56, -3.34, 32.21], [-12.2, -2.95, 31.67], [-12.03, -5.36, 31.18], [-15.41, -2.61, 29.83], [-12.74, -2.5, 29.42], [-12.55, -4.88, 28.82], [-15.1, -2.89, 28.6], [-10.25, -4.59, 27.99], [-12.71, -5.23, 27.58], [-2.9, 0.93, 38.06], [-14.67, -0.9, 37.55], [-3.1, 5.67, 37.16], [-2.13, 0.3, 35.83], [-2.44, 2.85, 35.22], [-2.61, 5.29, 34.87], [-2.3, 0.42, 34.51], [-13.9, -6.13, 34.03], [-2.37, 5.09, 33.57], [-2.8, 0.83, 32.16], [-14.42, -5.7, 31.6], [-3.08, 5.69, 31.25], [-3.6, 1.49, 29.82], [-0.94, 1.56, 29.18], [-3.45, 6.04, 28.98], [-3.43, 1.45, 28.53], [-14.95, -0.65, 27.6], [-3.48, 6.14, 27.69], [-5.13, -1.83, 38.06], [-2.94, 3.25, 37.55], [-5.34, 2.91, 37.16], [-7.16, 4.44, 35.83], [-4.68, 0.09, 35.22], [-4.85, 2.52, 34.87], [-7.32, 4.56, 34.51], [-4.96, 4.92, 34.03], [-4.6, 2.33, 33.57], [-5.03, -1.86, 32.19], [-5.47, 5.34, 31.59], [-5.37, 2.97, 31.16], [-5.82, -1.05, 29.79], [-3.15, -1.12, 29.16], [-6.3, 3.42, 28.84], [-5.73, -1.27, 28.51], [-3.16, 3.68, 27.28], [-5.3, 3.6, 28.06], [-10.16, 2.31, 38.06], [-5.17, 0.48, 37.55], [-7.57, 0.15, 37.16], [-9.4, 1.68, 35.83], [-6.91, -2.67, 35.22], [-7.08, -0.24, 34.87], [-9.56, 1.8, 34.51], [-7.19, 2.15, 34.03], [-6.84, -0.43, 33.57], [-10.11, 2.19, 32.21], [-7.75, 2.62, 31.71], [-7.57, 0.24, 31.17], [-11.03, 2.81, 29.82], [-8.49, 3.23, 29.5], [-8.21, 0.98, 28.8], [-10.73, 2.75, 28.55], [-5.94, 1.21, 27.94], [-8.19, 0.03, 27.93], [-12.4, -0.45, 38.06], [-7.41, -2.28, 37.55], [-9.81, -2.61, 37.16], [-11.63, -1.08, 35.83], [-11.94, 1.47, 35.22], [-9.32, -3.0, 34.87], [-11.8, -0.96, 34.51], [-9.43, -0.61, 34.03], [-9.07, -3.19, 33.57], [-12.3, -0.54, 32.18], [-9.91, -0.21, 31.61], [-9.81, -2.62, 31.24], [-13.1, 0.12, 29.71], [-10.43, 0.19, 29.27], [-10.45, -2.28, 28.95], [-12.79, -0.1, 28.42], [-7.89, -2.16, 27.06], [-10.18, -2.03, 27.72]], "largest_force_eV_per_A": 0.151}, "notes_on_the_results": {"warnings": ["The Fermi level has reached r²SCAN's own conduction band, whose carriers hold it back, so the barriers are less sure. The edges are read just behind the relaxed atoms."]}, "run_times": ["structure search with the learned potential PET-MAD and D3 (234 atoms): 732 s on 16 vCPUs (AMD EPYC).", "r²SCAN+rVV10 potentials and edges of a bulk crystal in our DFT code (12 atoms): 6 s on 16 vCPUs (AMD EPYC).", "HSE06 band edges of a bulk crystal in our DFT code (12 atoms): 9 s on 16 vCPUs (AMD EPYC).", "r²SCAN+rVV10 relaxation of a slab in our DFT code, 5 runs (90 to 234 atoms): 76 to 1,993 s each on 16 vCPUs (AMD EPYC, Intel Xeon).", "r²SCAN+rVV10 single point of a slab in our DFT code, 5 runs (90 to 234 atoms): 35 to 960 s each on 16 vCPUs (AMD EPYC, Intel Xeon)."]}